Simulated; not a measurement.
{"formula": "Bi2CmO4I", "space_group": "P4/mmm", "property": "orbital make-up of the electronic states", "method": {"name": "r²SCAN, with Löwdin's projections of the states", "program": "our DFT code", "known_error": "In our tests on 61 crystals, our DFT code and VASP agreed within 0.05 eV on a centre and 1 point on a share nine times in ten, but another choice of orbitals often changes a share by 10 to 60% of itself, and typically moves a centre by 0.1 eV, or by 0.3 for an early metal's d and 0.7 for a metal's p."}, "notes": ["Our DFT code projects the states on free atoms' orbitals, made orthogonal by Löwdin's method, and our own script averages over energy, so counts and shares are approximate.", "A shell's centre is the mean energy of the middle 80% of its filled states, over all its element's atoms, and its marks are the means around their 10% and 90% points. Its count includes its share of the bonds, so a formally empty shell has one too.", "What a shell has below the lowest energy that is counted, as in the 2s bands of N, O and F, is left out, so its count can be short.", "Energies are from the valence-band top, and states are counted down to −12 eV, or −17 for Bi 6s. A shell may have gaps between its marks, so its centre is a mean and needn't be a level. Weight in a distant band can pull a mark far out, and the centre too.", "In reality the 5f states of Cm are much changed by spin–orbit coupling and by correlation, which are left out, so their figures are only a rough guide.", "The shares of the highest filled and the lowest empty state are means over any states that are degenerate with them. Those within 0.3 eV can differ, since a flatter band nearby can outweigh that state.", "The rest of the states lies in shells that aren't named, such as most elements' outer s, or in no orbital, as between the atoms. Most metals' empty p shells aren't projected on, so their neighbours' counts and shares take in part of that weight.", "The d shell of Cm is wide enough to take in part of the neighbours' states, so its weight in the filled states can be too high.", "These states are calculated without spin–orbit coupling, which would split Bi 6p and I 5p, and could mix or swap the make-up of the band edges.", "The remaining notes are on the crystal's structure and ground state.", "Nearly all the compounds of Cm from which the hull is built are copies of like elements' compounds, so a missing competing phase is likelier than usual.", "The ground state's two gaps alone don't show whether spin–orbit coupling has inverted the bands.", "With spin–orbit coupling a gap in r²SCAN is usually too narrow, unless the bands are inverted, so it needn't be nearer the real one than the gap without.", "r²SCAN can choose the wrong magnetic order, or give one to a crystal that really has none."], "structure": {"cell": {"a": 3.965, "c": 9.748}, "sites": [["Bi", "2g", 0, 0, 0.2582], ["Cm", "1c", 0.5, 0.5, 0], ["O", "4i", 0, 0.5, 0.1487], ["I", "1d", 0.5, 0.5, 0.5]], "relaxed_in": "r²SCAN", "starting_structure": "a guess, made by putting other elements into another crystal's structure, with its cell estimated from like compounds, by learned potentials and a fit to DFT's volumes"}, "values": {"filled_shells": {"Bi 6s": {"electrons_per_atom": 1.7, "centre_eV": -9.34, "lower_mark_eV": -11.1, "upper_mark_eV": -2.3}, "Bi 6p": {"electrons_per_atom": 1.5, "centre_eV": -4.28, "lower_mark_eV": -5.4, "upper_mark_eV": -2.1}, "Cm 6d": {"electrons_per_atom": 1.1, "centre_eV": -3.88, "lower_mark_eV": -6.0, "upper_mark_eV": -2.2}, "Cm 5f": {"electrons_per_atom": 7.1, "centre_eV": -1.22, "lower_mark_eV": -2.6, "upper_mark_eV": -0.6}, "O 2p": {"electrons_per_atom": 4.9, "centre_eV": -3.3, "lower_mark_eV": -5.6, "upper_mark_eV": -1.6}, "I 5p": {"electrons_per_atom": 5.5, "centre_eV": -2.05, "lower_mark_eV": -4.0, "upper_mark_eV": -1.0}}, "shares_within_0.3_eV_of_the_valence_band_top_percent": {"Cm 5f": 60, "O 2p": 35, "Bi 6p": 1, "I 5p": 1, "Cm 6d": 1, "the rest": 2}, "shares_within_0.3_eV_of_the_conduction_band_bottom_percent": {"Bi 6p": 74, "I 5p": 4, "O 2p": 3, "Cm 6d": 3, "Bi 6s": 1, "the rest": 15}, "shares_of_the_highest_filled_state_percent": {"Cm 5f": 55, "O 2p": 43, "the rest": 1}, "shares_of_the_lowest_empty_state_percent": {"Bi 6p": 78, "Cm 6d": 3, "O 2p": 2, "Bi 6s": 1, "the rest": 16}}, "ground_state": {"method": "r²SCAN", "program": "our DFT code", "energy_above_hull_meV_per_atom": 0, "magnetic_order": "antiferromagnetic"}, "notes_on_the_results": {"notes": ["The remaining notes are on the crystal's structure and ground state.", "At its size, the gap in r²SCAN is typically 20 to 40% too narrow, by our tests, and can be under half the real one."]}, "run_times": {"this_property": ["Our DFT code, r²SCAN single point with density of states (16 atoms, 6×6×6 k-mesh, 11×11×11 k-mesh for the density of states, spin-polarised): 2.5 min on 16 vCPUs (Intel Xeon)."]}}